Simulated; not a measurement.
{"title": "Hf dissolved in TaB₂", "series": ["Guests in TaB₂, on the Ta site", "Hf in conducting borides, oxides and phosphides, on a metal's site"], "method": "Plane-wave PAW DFT in our DFT code, in a neutral periodic cell of the ideal crystal, of fixed size, at 0 K, with no zero-point energy or spin–orbit coupling. The learned potential PET-OMat-S 1.0 proposed starting structures, and gives none of the values. r²SCAN relaxed them with quicker settings: a 2×2×2 k-mesh, a smearing of 0.2 eV, coarser grids, larger cores for a host's late metals, and plane waves that fade out around 390 eV. r²SCAN's energies are single points at those structures, on a 6×6×5 mesh (interpolated from a coarser one) with that cutoff at 390 eV and a search for lower electronic and magnetic states, and are extrapolated from a smearing of 0.1 eV to none. PBEsol, RPBE and optB86b-vdW gave single points on the coarse mesh, with spin only where r²SCAN has moments and with those structures stretched to each one's own lattice, and take r²SCAN's correction for the mesh. Tantalum has 13 valence electrons.", "definitions": "A solution energy is that of putting one guest atom in the crystal, and is positive where that costs energy. The guest comes from hexagonal close-packed Hf. A removed host atom joins its own pure element (body-centred cubic Ta; α-rhombohedral B), so energies for different sites aren't for one equilibrium. A relaxation volume is by how much the defect would swell the crystal at a fixed shape (which the bulk modulus also assumes), from the cell's pressure. The strain energy is roughly what that swelling would take off the solution energy, and hasn't been taken off.", "known_errors": "These solution energies haven't been checked against measurements. In tests, a final mesh 1.6 times as dense moved 9 solution energies by 0.03 eV on average (0.9% of their size, and 0.06 eV at most). Cells of twice the size moved 15 solution energies by 0.05 eV on average (1.4% of their size, and 0.19 eV at most). VASP in our DFT code's place moved 9 solution energies by 0.01 eV on average (0.3% of their size, and 0.03 eV at most).", "host": {"name": "TaB₂", "structure": "AlB₂ type", "space_group": "P6/mmm (191)", "r²SCAN lattice constants, Å": [3.09, 3.09, 3.304], "r²SCAN bulk modulus, GPa": 315, "supercell": "192 sites, at least 12.36 Å from their images", "formation energy, eV per atom": {"r²SCAN": -0.68, "PBEsol": -0.71, "RPBE": -0.63, "optB86b-vdW": -0.66}, "r²SCAN mean Bader charges, e": {"Ta": 1.53, "B": -0.76}}, "sites": {"on the Ta site": {"solution energy, eV": {"against pure Ta": {"r²SCAN": -1.23, "PBEsol": -1.17, "RPBE": -1.09, "optB86b-vdW": -1.21}}, "agreement": "r²SCAN, PBEsol, RPBE and optB86b-vdW put it from -1.23 to -1.09 eV, a spread of 11% of r²SCAN's value.", "in r²SCAN": {"guest's nearest atoms' distances, Å": {"B": [2.44, 2.44, 2.44, 2.44, 2.44, 2.44, 2.44, 2.44, 2.44, 2.44, 2.44, 2.44], "Ta": [3.1, 3.1, 3.1, 3.1, 3.1, 3.1]}, "guest's Bader charge, e": 1.7, "guest's Bader volume, Å³": 10.6, "guest's moment, μB": 0.0, "relaxation volume, Å³": 1.9, "those distances in the perfect crystal, Å": {"B": [2.43, 2.43, 2.43, 2.43, 2.43, 2.43, 2.43, 2.43, 2.43, 2.43, 2.43, 2.43], "Ta": [3.09, 3.09, 3.09, 3.09, 3.09, 3.09]}, "guest's distance from the site, Å": 0.0, "largest move of a host atom, Å": 0.01, "strain energy of the fixed cell, eV": 0.0, "atoms around the guest (x y z from it, Å)": "B 0.00 1.79 1.66; B 0.00 1.79 -1.66; B -1.55 0.90 -1.66; B 0.00 -1.79 -1.66; B 1.55 0.90 -1.66; B 1.55 0.90 1.66; B -1.55 0.90 1.66; B 1.55 -0.90 1.66; B 0.00 -1.79 1.66; B -1.55 -0.90 -1.66; B -1.55 -0.90 1.66; B 1.55 -0.90 -1.66; Ta 3.10 0.00 0.00; Ta -3.10 0.00 0.00; Ta -1.55 2.68 0.00; Ta -1.55 -2.68 0.00; Ta 1.55 -2.68 0.00; Ta 1.55 2.68 0.00; Ta 0.00 0.00 3.31; Ta 0.00 0.00 -3.32"}}}, "notes_on_the_results": {"doubts": ["In r²SCAN this ideal crystal would gain by forming vacancies at any chemical potentials, so a real one probably differs from it, and nothing is given for an equilibrium."]}, "run_times": ["r²SCAN relaxation of the perfect supercell, in our DFT code (192 atoms): 106 s on 16 vCPUs (AMD EPYC).", "r²SCAN single points at the full cutoff, on the fine mesh with a search for lower electronic states, and on the coarse mesh, in our DFT code (192 atoms): 793 s on 16 vCPUs (AMD EPYC).", "single points in PBEsol, RPBE, optB86b-vdW, in our DFT code (192 atoms): 202 s on 8 vCPUs (AMD EPYC).", "relaxations of a reference crystal or molecule in each functional, in our DFT code, 8 runs (1 to 36 atoms): 5 to 49 s each on 8 vCPUs (AMD EPYC).", "a search for single sites' forms with the learned potential PET-OMat-S 1.0, which only proposes structures (192 atoms): 83 s on 4 vCPUs (AMD EPYC).", "r²SCAN relaxations of one site, in our DFT code (192 atoms): 102 s on 8 vCPUs (AMD EPYC 9755).", "r²SCAN single points at the full cutoff, on the fine mesh with a search for lower electronic states, and on the coarse mesh, in our DFT code (192 atoms): 34 s on one H100.", "single points in PBEsol, RPBE, optB86b-vdW, in our DFT code (192 atoms): 11 s on one H100."]}